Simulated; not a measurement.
{"formula": "BiMgO(PO4)", "space_group": "P2_1/c", "property": "effective masses", "method": {"name": "r²SCAN without spin–orbit coupling or phonons, as the bare bands' conductivity masses, averaged over each edge's carriers at 300 K", "program": "The DFT code and BoltzTraP2 26.3.1"}, "notes": ["A carrier's mass is the harmonic mean over directions.", "The distance to the next band is the least at one k-point, among the states within 0.1 eV of the edge.", "Spin–orbit coupling on its heavy atoms can change the masses markedly.", "Coordinates of k are in the reciprocal axes of the conventional cell.", "The remaining notes are on the crystal's structure and ground state.", "With spin–orbit coupling a gap in r²SCAN is usually too narrow, so it needn't be nearer the real one than the gap without."], "caution": "Some of these results are doubtful; see the notes after them.", "values": {"electron_mass_mₑ": 1.4, "electron_masses_by_direction_mₑ": {"along b": 0.83, "at 22° from [101]": 1.5, "along [10−1]": 3.4}, "electron_density_of_states_mass_mₑ": 1.6, "effective_density_of_conduction_states_at_300_K_per_cm3": 5e+19, "conduction_bottom_at": "Γ", "distance_to_the_next_conduction_band_eV": 0.12, "hole_mass_mₑ": 3.5, "hole_masses_by_direction_mₑ": {"along b": 2.1, "at 19° from a": 3.9, "at 19° from the normal to the ab plane": 7.0}, "hole_density_of_states_mass_mₑ": 4.7, "effective_density_of_valence_states_at_300_K_per_cm3": 2.5e+20, "valence_top_at": "near k = (0.54, 0, −0.17)", "distance_to_the_next_valence_band_eV": 0.0}, "structure": {"cell": {"a": 5.245, "b": 11.228, "c": 7.515, "beta": 113.67}, "sites": [["Bi", "4e", 0.0754, 0.0977, 0.1897], ["Mg", "4e", 0.4426, 0.084, 0.8141], ["P", "4e", 0.199, 0.6515, 0.9781], ["O", "4e", 0.1185, 0.1711, 0.6142], ["O", "4e", 0.2389, 0.025, 0.9846], ["O", "4e", 0.28, 0.5793, 0.1669], ["O", "4e", 0.2958, 0.5827, 0.838], ["O", "4e", 0.3304, 0.7233, 0.5178]], "relaxed_in": "r²SCAN", "starting_structure": "a guess, made by putting other elements into another crystal's structure, and relaxing or resizing it with learned potentials"}, "ground_state": {"method": "r²SCAN", "program": "dft", "energy_above_hull_meV_per_atom": 0, "magnetic_order": "none"}, "notes_on_the_results": {"notes": ["With spin–orbit coupling the conduction bottom is at the zone-boundary point k = (0.5, 0.5, −0.5), so the electrons' masses may differ from these.", "The remaining notes are on the crystal's structure and ground state.", "Without spin–orbit coupling, a wide gap in r²SCAN of an oxide of Bi is typically within about 10% of the measured edge of absorption."], "on_the_method": {"known_error": "We have no test on bands as narrow as its holes', whose masses depend strongly on the functional, and whose real carriers often hop as small polarons."}}, "run_times": {"this_property": ["r²SCAN single point with band energies, 6 runs (32 atoms, 24 k-points): from 12 s (bands at 33 k-points) to 42 s (bands at 320 k-points) on 16 vCPUs (AMD EPYC), summing to 2.9 min.", "r²SCAN single point with band energies (32 atoms, 24 k-points, bands at 1 k-point): 19 s on 4 vCPUs (AMD EPYC).", "BoltzTraP2, band interpolation and Boltzmann transport (32 atoms, 9 bands, 591 irreducible k-points): 30 s on 4 vCPUs (AMD EPYC).", "Together these used 50 vCPU-minutes."]}}